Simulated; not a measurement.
{"series": "Reactions with Si2H6 in the gas: exchange of ligands, by its Si–H, at a precursor's CH2CHCH2", "what_changes": "the precursor, which may be a fragment of one or the product of its earlier exchanges, and may never have been made", "about": "These values are gathered from the members' own records, and the series may have further members that aren't given here. A pair of members is compared in the methods that have both. The methods disagree on it if two put it in opposite orders, each by more than any stated margin, and it's otherwise too close to tell if one is within that margin. Signs are counted likewise. A percentage is null where the mean size is within the margin. Agreement between methods doesn't show that they're right.", "quantities": [{"quantity": "the reaction's enthalpy at 298 K, in kJ/mol", "methods_and_checks": ["Single points in def2-TZVPD in PySCF, on ωB97X-D3(BJ) structures (or in a few cases ωB97X-V's) that the learned potential OrbMol-v2 proposed, with harmonic thermal terms. Each is one reaction of free molecules in the gas, which was listed by rule, and the pair may react faster in another way. Against measurements on small molecules, ωB97M-V missed three of our five marks. Its reaction enthalpies are off by 7 kJ/mol on average (8%) in 27 cases with no transition metal, which passed, and by 20 (24%) in 14 with one, which missed. Its 16 rates of abstraction are off threefold on average, which passed. Its 12 other rates are off twentyfold, and their changes between like cases by 106%, which missed. The worst are its only two of transition metals: Ti(NMe2)4 with NH3 is ten million times too slow, for no known reason, and Fe(CO)4 with H2, which changes spin, 20,000 times too fast. Its 20 activation energies are off by 7 kJ/mol (42%), which missed. In that order CCSD(T), which lacks that Ti case, is off by 6%, 16%, elevenfold, eightfold and 21%. Four more cases have no calculated rate. Nearly all the rates are of silanes and germanes, and none is of Mo, W, Ru, Rh or Ir, nor of an exchange between centres, a silylation, an addition to an oxo or a transfer of O."], "members": [{"member": "Co(CH2CHCH2)(CO)3 + Si2H6 → CoH(CO)3 + CH2CHCH2SiH2SiH3", "note": "Its own record has doubts.", "ωB97M-V": 64.8, "PW6B95-D3(BJ)": 64.2, "PBE0-D3(BJ)": 66.7, "r²SCAN-D4": 98.6}, {"member": "Ir(CH2CHCH2)(CO)3 + Si2H6 → IrH(CO)3 + CH2CHCH2SiH2SiH3", "note": "Its own record has doubts.", "ωB97M-V": 12.8, "PW6B95-D3(BJ)": 9.6, "PBE0-D3(BJ)": 16.3, "r²SCAN-D4": 20.1}, {"member": "Mo(CH2CHCH2)4 + Si2H6 → MoH(CH2CHCH2)3 + CH2CHCH2SiH2SiH3", "note": "Its own record has doubts.", "ωB97M-V": 41.6, "PW6B95-D3(BJ)": 56.2, "PBE0-D3(BJ)": 37.0, "r²SCAN-D4": 38.2}, {"member": "Mo(CH2CHCH2)Cp(CO)2 + Si2H6 → MoHCp(CO)2 + CH2CHCH2SiH2SiH3 (Cp is cyclopentadienyl, C5H5)", "ωB97M-V": 143.9, "PW6B95-D3(BJ)": 150.4, "PBE0-D3(BJ)": 151.6, "r²SCAN-D4": 154.1}, {"member": "Ni(CH2CHCH2)2 + Si2H6 → NiH(CH2CHCH2) + CH2CHCH2SiH2SiH3", "note": "Its own record has doubts.", "ωB97M-V": 132.6, "PW6B95-D3(BJ)": 142.5, "PBE0-D3(BJ)": 141.0, "r²SCAN-D4": 162.1}, {"member": "Ni(CH2CHCH2)Cp + Si2H6 → NiHCp + CH2CHCH2SiH2SiH3 (Cp is cyclopentadienyl, C5H5) (NiHCp as a triplet)", "note": "Its own record has doubts.", "ωB97M-V": 92.4, "PW6B95-D3(BJ)": 98.7, "PBE0-D3(BJ)": 93.0, "r²SCAN-D4": 140.5}, {"member": "Pt(CH2CHCH2)2 + Si2H6 → PtH(CH2CHCH2) + CH2CHCH2SiH2SiH3", "note": "Its own record has doubts.", "ωB97M-V": 105.6, "PW6B95-D3(BJ)": 107.5, "PBE0-D3(BJ)": 109.1, "r²SCAN-D4": 111.3}, {"member": "Rh(CH2CHCH2)(CO)2 + Si2H6 → RhH(CO)2 + CH2CHCH2SiH2SiH3", "note": "Its own record has doubts.", "ωB97M-V": 110.7, "PW6B95-D3(BJ)": 115.4, "PBE0-D3(BJ)": 115.3, "r²SCAN-D4": 129.4}, {"member": "Rh(CH2CHCH2)3 + Si2H6 → RhH(CH2CHCH2)2 + CH2CHCH2SiH2SiH3", "note": "Its own record has doubts.", "ωB97M-V": 23.7, "PW6B95-D3(BJ)": 26.5, "PBE0-D3(BJ)": 21.5, "r²SCAN-D4": 28.7}, {"member": "Ru(CH2CHCH2)2(cod) + Si2H6 → RuH(CH2CHCH2)(cod) + CH2CHCH2SiH2SiH3 (cod is 1,5-cyclooctadiene, C8H12)", "ωB97M-V": 72.0, "PW6B95-D3(BJ)": 75.8, "PBE0-D3(BJ)": 63.4, "r²SCAN-D4": 66.6}], "agreement": {"margin": 4.0, "all methods": {"on_each_member's_sign": {"agree": 10, "disagree": 0}, "on_each_pair's_order": {"agree": 41, "disagree": 4}}, "PW6B95-D3(BJ) against ωB97M-V": {"on_each_member's_sign": {"agree": 10, "disagree": 0}, "on_each_pair's_order": {"agree": 45, "disagree": 0}, "mean_difference": 4.67, "mean_absolute_difference_as_percent_of_the_mean_size": 6.8, "mean_absolute_difference_in_changes_between_members_as_percent_of_their_mean_size": 11.0}, "PBE0-D3(BJ) against ωB97M-V": {"on_each_member's_sign": {"agree": 10, "disagree": 0}, "on_each_pair's_order": {"agree": 44, "disagree": 0, "too_close_to_tell": 1}, "mean_difference": 1.48, "mean_absolute_difference_as_percent_of_the_mean_size": 5.7, "mean_absolute_difference_in_changes_between_members_as_percent_of_their_mean_size": 11.7}, "r²SCAN-D4 against ωB97M-V": {"on_each_member's_sign": {"agree": 10, "disagree": 0}, "on_each_pair's_order": {"agree": 41, "disagree": 4}, "mean_difference": 14.9, "mean_absolute_difference_as_percent_of_the_mean_size": 20.9, "mean_absolute_difference_in_changes_between_members_as_percent_of_their_mean_size": 37.3}}}, {"quantity": "the enthalpy of the fastest path's highest saddle over the free reactants at 298 K, in kJ/mol", "methods_and_checks": ["Single points in def2-TZVPD in PySCF, on ωB97X-D3(BJ) structures (or in a few cases ωB97X-V's) that the learned potential OrbMol-v2 proposed, with harmonic thermal terms. Each is one reaction of free molecules in the gas, which was listed by rule, and the pair may react faster in another way. Against measurements on small molecules, ωB97M-V missed three of our five marks. Its reaction enthalpies are off by 7 kJ/mol on average (8%) in 27 cases with no transition metal, which passed, and by 20 (24%) in 14 with one, which missed. Its 16 rates of abstraction are off threefold on average, which passed. Its 12 other rates are off twentyfold, and their changes between like cases by 106%, which missed. The worst are its only two of transition metals: Ti(NMe2)4 with NH3 is ten million times too slow, for no known reason, and Fe(CO)4 with H2, which changes spin, 20,000 times too fast. Its 20 activation energies are off by 7 kJ/mol (42%), which missed. In that order CCSD(T), which lacks that Ti case, is off by 6%, 16%, elevenfold, eightfold and 21%. Four more cases have no calculated rate. Nearly all the rates are of silanes and germanes, and none is of Mo, W, Ru, Rh or Ir, nor of an exchange between centres, a silylation, an addition to an oxo or a transfer of O."], "members": [{"member": "Ir(CH2CHCH2)(CO)3 + Si2H6 → IrH(CO)3 + CH2CHCH2SiH2SiH3", "note": "Its own record has doubts.", "ωB97M-V": 88.1, "PW6B95-D3(BJ)": 89.3, "PBE0-D3(BJ)": 86.3, "r²SCAN-D4": 92.7}, {"member": "Mo(CH2CHCH2)4 + Si2H6 → MoH(CH2CHCH2)3 + CH2CHCH2SiH2SiH3", "note": "Its own record has doubts.", "ωB97M-V": 125.8, "PW6B95-D3(BJ)": 117.8, "PBE0-D3(BJ)": 111.0, "r²SCAN-D4": 124.2}, {"member": "Mo(CH2CHCH2)Cp(CO)2 + Si2H6 → MoHCp(CO)2 + CH2CHCH2SiH2SiH3 (Cp is cyclopentadienyl, C5H5)", "ωB97M-V": 160.9, "PW6B95-D3(BJ)": 152.3, "PBE0-D3(BJ)": 151.0, "r²SCAN-D4": 156.3}, {"member": "Ni(CH2CHCH2)2 + Si2H6 → NiH(CH2CHCH2) + CH2CHCH2SiH2SiH3", "note": "Its own record has doubts.", "ωB97M-V": 63.3, "PW6B95-D3(BJ)": 66.3, "PBE0-D3(BJ)": 56.2, "r²SCAN-D4": 49.2}, {"member": "Ni(CH2CHCH2)Cp + Si2H6 → NiHCp + CH2CHCH2SiH2SiH3 (Cp is cyclopentadienyl, C5H5) (NiHCp as a triplet)", "note": "Its own record has doubts.", "ωB97M-V": 89.9, "PW6B95-D3(BJ)": 94.7, "PBE0-D3(BJ)": 87.6, "r²SCAN-D4": 97.7}, {"member": "Pt(CH2CHCH2)2 + Si2H6 → PtH(CH2CHCH2) + CH2CHCH2SiH2SiH3", "note": "Its own record has doubts.", "ωB97M-V": 53.2, "PW6B95-D3(BJ)": 53.1, "PBE0-D3(BJ)": 47.7, "r²SCAN-D4": 49.6}, {"member": "Rh(CH2CHCH2)(CO)2 + Si2H6 → RhH(CO)2 + CH2CHCH2SiH2SiH3", "note": "Its own record has doubts.", "ωB97M-V": 47.0, "PW6B95-D3(BJ)": 49.9, "PBE0-D3(BJ)": 40.6, "r²SCAN-D4": 39.1}, {"member": "Rh(CH2CHCH2)3 + Si2H6 → RhH(CH2CHCH2)2 + CH2CHCH2SiH2SiH3", "note": "Its own record has doubts.", "ωB97M-V": 85.8, "PW6B95-D3(BJ)": 81.8, "PBE0-D3(BJ)": 72.3, "r²SCAN-D4": 75.0}, {"member": "Ru(CH2CHCH2)2(cod) + Si2H6 → RuH(CH2CHCH2)(cod) + CH2CHCH2SiH2SiH3 (cod is 1,5-cyclooctadiene, C8H12)", "ωB97M-V": 107.6, "PW6B95-D3(BJ)": 101.9, "PBE0-D3(BJ)": 97.0, "r²SCAN-D4": 114.3}], "agreement": {"margin": 4.0, "all methods": {"on_each_member's_sign": {"agree": 9, "disagree": 0}, "on_each_pair's_order": {"agree": 32, "disagree": 0, "too_close_to_tell": 4}}, "PW6B95-D3(BJ) against ωB97M-V": {"on_each_member's_sign": {"agree": 9, "disagree": 0}, "on_each_pair's_order": {"agree": 33, "disagree": 0, "too_close_to_tell": 3}, "mean_difference": -1.61, "mean_absolute_difference_as_percent_of_the_mean_size": 4.7, "mean_absolute_difference_in_changes_between_members_as_percent_of_their_mean_size": 14.2}, "PBE0-D3(BJ) against ωB97M-V": {"on_each_member's_sign": {"agree": 9, "disagree": 0}, "on_each_pair's_order": {"agree": 34, "disagree": 0, "too_close_to_tell": 2}, "mean_difference": -7.99, "mean_absolute_difference_as_percent_of_the_mean_size": 8.8, "mean_absolute_difference_in_changes_between_members_as_percent_of_their_mean_size": 13.0}, "r²SCAN-D4 against ωB97M-V": {"on_each_member's_sign": {"agree": 9, "disagree": 0}, "on_each_pair's_order": {"agree": 33, "disagree": 0, "too_close_to_tell": 3}, "mean_difference": -2.61, "mean_absolute_difference_as_percent_of_the_mean_size": 7.5, "mean_absolute_difference_in_changes_between_members_as_percent_of_their_mean_size": 21.9}}}]}